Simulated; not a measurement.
{"property": "cleavage", "host": "Si", "host_structure": "diamond-cubic", "plane": "(1 1 1)", "series": ["The cleavage of diamond-cubic Si", "The cleavage of diamond-cubic crystals on (1 1 1)"], "definition": "The work of separation is the energy to part the crystal at a cut, per unit area, and so is the sum of the two new faces' energies. The rigid one moves the two sides apart with no atom relaxed, and the traction is its slope with the opening. The cut is the one with the lowest relaxed work that was found in the plane's own cell, and the lowest work also counts any wider cell that was searched. Griffith's toughness is the stress intensity at which a sharp mode-I crack on this plane releases the lowest work, by anisotropic elasticity in plane strain. It is given as a range over the directions of the crack's front. It leaves out lattice trapping and plastic flow, so a ductile metal's real toughness is far higher. The z axis is the plane's normal, so a slab's upper face is (1 1 1).", "method": "r²SCAN in VASP 6.6.1 (a patched build), on 18 atoms that are 28.3 Å thick, in a cell of 3.85 × 3.85 Å at 60°, with about 12.5 Å of vacuum once they're apart. The learned potential PET-MAD ranked 3 cuts of the plane's own cell, and searched the lowest for other forms, in 36 relaxations from shakes and bursts of heat. It searched 1 doubled cell and the 2×2 one likewise, for reconstructions and stepped cuts, in 2256 more. r²SCAN then relaxed the starts that are listed, and every value and structure here is DFT's. No atom was added or removed, and a reconstruction of a longer period would be missed. Proposed forms in which a layer peels off, or a whole dense plane of a clean face slides onto other sites, were left out, since in a metastable crystal they begin another phase. The slab's middle, with 6 of its atoms, was held as in the crystal. The rest was relaxed on 36 k-points, and the energy is on 100 k-points, with Gaussian smearing of 0.1 eV and, where its faces differ, a dipole correction. A relaxation had that only if the slab has a gap and its two vacuum levels differ by over 1 eV. The closed cell has the same points in the plane, and its cut was opened by lengthening its third vector. All values are from plane waves to 600 eV and the PAW dataset Si. Stresses were corrected for the basis's Pulay stress. Moments, parallel on each face, were tried on the atoms that lose bonds, in the rigid cut and in any low slab with a gap under 0.6 eV. A magnetic state is given if it's over 4 meV lower, so where moments are just setting in, a traction can be too high by a few per cent of the peak. PBEsol and r²SCAN+rVV10 repeated the key energies, and the traction at r²SCAN's peak, as single points on its structures, strained to their own lattices, but for r²SCAN+rVV10, which is on r²SCAN's. HSE06 repeated the relaxed work on the unstrained structures and 16 k-points, with r²SCAN's change to the finer mesh added. The other functionals had the starting moments of r²SCAN's magnetic states, and tried no others. Bader's charges are from critic2. Its grid moves them by up to 0.07 e among the perfect crystal's like atoms, whose mean is given. In Si's buckled faces they make the raised atoms positive, though those are usually held to take the electrons, so they aren't a measure of how the dangling bonds are filled. Neighbours are listed out to 2.87 Å, or to 1.22 times the nearest one's distance if that is more, and gaps are those on the k-mesh. There is no spin–orbit coupling, zero-point motion or temperature.", "known_errors": "On the cases calculated so far, the main method missed its check against published measurements, most of them taken from abstracts or at second hand: Griffith's toughness was off by 31% (0.18 MPa√m) at the median of 37 measured planes of brittle crystals, and too low in 25, and the order was right in 92% of the pairs whose measurements differ by over 30%. The plane of lowest toughness was one that is seen to cleave most readily in 36 of 47 crystals. In a sample of planes, a finer k-mesh or a thicker slab moved the work by under 1%, but by 3% where a face reconstructs deeply. Single points in a second code, our DFT code, on the same structures gave most works within 2%, and all within about 4%. With dispersion a slab still attracts its images: twice the vacuum raised such functionals' works by up to 0.013 J/m², which is 3% of a layered crystal's. A harder search of the wider cells was then added wherever a wider form competes, except in metallic elements, but such a plane may have a still lower one. The traction is that of the cut of the lowest rigid work, and on the learned potential another cut's peak is over 10% lower in 4% of planes.", "doubts": ["Some of these results are doubtful; see the notes after them."], "rigid_work_of_separation_J_per_m2": {"r2SCAN": 3.2, "PBEsol": 3.32, "r2SCAN+rVV10": 3.46}, "relaxed_work_of_separation_J_per_m2": {"r2SCAN": 3.14, "PBEsol": 3.27, "r2SCAN+rVV10": 3.4, "HSE06": 3.2}, "relaxed_work_of_separation_in_a_wider_cell_J_per_m2": {"r2SCAN": 2.95, "PBEsol": 2.76, "r2SCAN+rVV10": 3.22, "HSE06": 2.98}, "agreement_on_the_lowest_work": "The methods span 0.46 J/m², or 15% of their mean size.", "peak_traction_GPa": {"r2SCAN": 22.3, "PBEsol": 21.4, "r2SCAN+rVV10": 22.8}, "agreement_on_the_traction": "The methods span 1.4 GPa, or 6% of their mean size.", "opening_at_the_peak_r2SCAN_ang": 0.6, "Griffith_toughness_r2SCAN_MPa_sqrt_m": [0.73, 0.73], "stiffness_along_the_normal_r2SCAN_GPa": 208, "cut": {"bonds_broken_in_the_cell": "1 Si–Si of 2.36 Å", "outermost_atoms": "1 Si on both faces", "gap_between_its_atomic_planes_ang": 2.36, "bonds_broken_per_nm2": 7.8, "rigid_work_per_broken_bond_r2SCAN_eV": 2.56}, "perfect_crystal_r2SCAN": {"space_group": "Fd-3m (227)", "conventional_cell_to_which_the_indices_refer": {"a_ang": 5.44}, "gap_eV": 0.8, "atoms": [{"element": "Si", "neighbours_ang": "4 Si at 2.356", "bader_charge_e": 0.0}]}, "starts_on_the_coarser_mesh_r2SCAN": [{"start": "the rigid cut", "work_J_per_m2": 3.56}, {"start": "a trial of moments", "work_J_per_m2": 3.14, "ended": "as the one given"}, {"start": "a shake of the best", "work_J_per_m2": 3.14}, {"start": "the potential's lowest", "cells": 2, "work_J_per_m2": 2.95, "ended": "as the one given"}, {"start": "the potential's lowest", "cells": 4, "cut": "another, which is stepped", "work_J_per_m2": 3.25}, {"start": "a trial of moments", "cells": 4, "cut": "another, which is stepped", "work_J_per_m2": 3.22}, {"start": "a shake of the best", "cells": 2, "work_J_per_m2": 2.95}], "relaxed_slab_r2SCAN": {"slab_gap_eV": 0.35, "ionisation_energy_of_the_highest_filled_level_which_may_be_a_surface_state_eV": 4.59, "moment_muB_per_cell": 2.0, "outermost_atoms_of_either_face": [{"element": "Si", "depth_ang": 0.0, "moved_outwards_ang": -0.08, "moved_sideways_ang": 0.0, "neighbours_ang": "3 Si at 2.326", "bader_charge_e": -0.09, "moment_muB": 0.26}, {"element": "Si", "depth_ang": 0.69, "moved_outwards_ang": 0.01, "moved_sideways_ang": 0.0, "neighbours_ang": "3 Si at 2.326, 1 Si at 2.378", "bader_charge_e": 0.11, "moment_muB": 0.0}], "structure": {"cell_ang": [[3.847, 0.0, 0.0], [1.923, 3.331, 0.0], [0.0, 0.0, 38.4]], "atoms_ang": ["Si 1.923 1.110 6.330", "Si 3.847 2.221 7.021", "Si 3.847 2.221 9.399", "Si 5.770 3.331 10.175", "Si 5.770 3.331 12.533", "Si 7.693 4.442 13.317", "Si 7.693 4.442 15.672", "Si 9.617 5.552 16.458", "Si 9.617 5.552 18.813", "Si 11.540 6.663 19.598", "Si 11.540 6.663 21.954", "Si 13.463 7.773 22.739", "Si 13.463 7.773 25.095", "Si 15.387 8.883 25.879", "Si 15.387 8.883 28.237", "Si 17.310 9.994 29.012", "Si 17.310 9.994 31.391", "Si 19.233 11.104 32.081"]}}, "slab_in_the_wider_cell_r2SCAN": {"cell": "3.85 × 6.66 Å", "sort": "a reconstruction of the same cut", "slab_gap_eV": 0.38, "ionisation_energy_of_the_highest_filled_level_which_may_be_a_surface_state_eV": 5.0, "outermost_atoms_of_either_face": [{"element": "Si", "depth_ang": 0.0, "neighbours_ang": "2 Si at 2.279, 1 Si at 2.367", "bader_charge_e": 0.21}, {"element": "Si", "depth_ang": 0.47, "neighbours_ang": "2 Si at 2.279, 1 Si at 2.311", "bader_charge_e": -0.3}, {"element": "Si", "depth_ang": 1.24, "neighbours_ang": "1 Si at 2.311, 2 Si at 2.368, 1 Si at 2.414", "bader_charge_e": 0.04}, {"element": "Si", "depth_ang": 1.3, "neighbours_ang": "3 Si at 2.368, 1 Si at 2.383", "bader_charge_e": 0.08}], "structure": {"cell_ang": [[3.847, 0.0, 0.0], [0.0, 6.663, 0.0], [0.0, 0.0, 38.4]], "atoms_ang": ["Si 1.922 -0.224 7.195", "Si 3.845 1.155 7.130", "Si 3.845 2.128 9.339", "Si 5.769 3.324 10.023", "Si 5.769 3.331 12.439", "Si 7.692 4.411 13.302", "Si 7.692 4.442 15.672", "Si 9.615 5.553 16.458", "Si 9.615 5.553 18.813", "Si 11.539 6.663 19.598", "Si 11.539 6.663 21.954", "Si 13.462 7.774 22.739", "Si 13.462 7.750 25.081", "Si 15.385 8.891 25.779", "Si 15.385 8.899 28.086", "Si 17.309 9.914 28.974", "Si 17.309 11.084 32.521", "Si 19.232 12.214 32.052", "Si 3.845 3.334 6.360", "Si 5.769 4.463 5.891", "Si 5.769 5.634 9.438", "Si 7.692 6.649 10.326", "Si 7.692 6.656 12.632", "Si 9.615 7.797 13.330", "Si 9.615 7.774 15.672", "Si 11.539 8.884 16.458", "Si 11.539 8.884 18.813", "Si 13.462 9.995 19.598", "Si 13.462 9.995 21.954", "Si 15.385 11.105 22.739", "Si 15.385 11.137 25.110", "Si 17.309 12.216 25.973", "Si 17.309 12.224 28.389", "Si 19.232 13.420 29.073", "Si 19.232 14.392 31.282", "Si 21.155 15.772 31.216"]}}, "notes_on_the_results": {"doubts": ["The grid moves Bader's charges by up to 0.07 e among a slab's like atoms, so their mean is given, and a smaller charge means nothing."]}, "run_times": ["r²SCAN relaxation of the crystal, in VASP (2 atoms): 70 s on 16 vCPUs (AMD EPYC).", "a search of cuts and their faces on the learned potential PET-MAD (18 atoms): 107 s on 16 vCPUs (AMD EPYC).", "r²SCAN relaxation of a slab, in VASP, 2 runs (18 atoms): 212 to 366 s each on 16 vCPUs (AMD EPYC, Intel Xeon).", "r²SCAN relaxation of a slab, from a shake, in VASP (18 atoms): 624 s on 16 vCPUs (Intel Xeon).", "r²SCAN single point of the closed cell, in VASP, 2 runs (18 atoms): 27 to 60 s each on 16 vCPUs (AMD EPYC).", "r²SCAN single point of a slab, in VASP, 3 runs (18 atoms): 147 to 327 s each on 16 vCPUs (AMD EPYC).", "r²SCAN single point of a partly opened cut, in VASP, 10 runs (18 atoms): 83 to 274 s each on 16 vCPUs (AMD EPYC, Intel Xeon).", "PBEsol relaxation of the crystal, in VASP (2 atoms): 32 s on 16 vCPUs (AMD EPYC).", "PBEsol single point of the closed cell, in VASP (18 atoms): 28 s on 16 vCPUs (AMD EPYC).", "PBEsol single point of a slab, in VASP, 2 runs (18 atoms): 112 to 147 s each on 16 vCPUs (AMD EPYC, Intel Xeon).", "PBEsol single point of a partly opened cut, in VASP (18 atoms): 53 s on 16 vCPUs (AMD EPYC).", "r²SCAN+rVV10 single point of the closed cell, in VASP (18 atoms): 70 s on 16 vCPUs (AMD EPYC).", "r²SCAN+rVV10 single point of a slab, in VASP, 2 runs (18 atoms): 206 to 229 s each on 16 vCPUs (AMD EPYC).", "r²SCAN+rVV10 single point of a partly opened cut, in VASP (18 atoms): 125 s on 16 vCPUs (AMD EPYC).", "HSE06 single point of the closed cell, in VASP (18 atoms): 251 s on 32 vCPUs (AMD EPYC).", "HSE06 single point of a slab, in VASP, 3 runs (18 to 36 atoms): 1,016 to 2,322 s each on 32 vCPUs (AMD EPYC).", "a search of faces in a wider cell on the learned potential PET-MAD, 4 runs (36 to 72 atoms): 776 to 6,469 s each on 16 vCPUs (AMD EPYC).", "r²SCAN relaxation of a slab, in VASP, 5 runs (36 to 72 atoms): 420 to 8,126 s each on 32 vCPUs (AMD EPYC).", "r²SCAN trial of moments, in VASP (36 atoms): 409 s on 32 vCPUs (AMD EPYC).", "r²SCAN relaxation of a slab, from a shake, in VASP (36 atoms): 544 s on 32 vCPUs (AMD EPYC).", "r²SCAN single point of a slab, in VASP, 4 runs (36 atoms): 127 to 878 s each on 32 vCPUs (AMD EPYC).", "PBEsol single point of a slab, in VASP, 2 runs (36 atoms): 118 to 404 s each on 32 vCPUs (AMD EPYC).", "r²SCAN+rVV10 single point of a slab, in VASP, 2 runs (36 atoms): 413 to 877 s each on 32 vCPUs (AMD EPYC, Intel Xeon).", "r²SCAN phonons and stiffness of the unstrained crystal, in VASP (32 atoms): 748 s on 32 vCPUs (AMD EPYC)."]}